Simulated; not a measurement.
{"series": "Ideal strengths of zinc-blende BeSe", "what_changes": "the load", "about": "These values are gathered from the members' own records, and the series may have further members that aren't given here. A pair of members is compared in the methods that have both. The methods disagree on it if two put it in opposite orders, each by more than any stated margin, and it's otherwise too close to tell if one is within that margin. Signs are counted likewise. A percentage is null where the mean size is within the margin. Agreement between methods doesn't show that they're right.", "quantities": [{"quantity": "the peak stress, in GPa", "methods_and_checks": [{"for": ["tension along [1 0 0]", "tension along [1 1 0]", "tension along [1 1 1]"], "about": "The ideal strength is the first peak of the true stress against the engineering strain, along a path that keeps the cell's periodicity and the symmetry that the load leaves. It is an upper bound for a crystal with no defects, and real ones usually fail far below it. Each functional followed its own path in VASP 6.6.1 (a patched build), but any value of HSE06's is an estimate from a single point. On the cases calculated so far, the main method missed its check against published measurements, most of them taken from abstracts or at second hand: the limit in tension should be at least the strength of the best whiskers, nanowires and sheets, and was 2.4 times that at the median of 31 axes. But it was over 10% below in 5, mostly fcc metals along [1 1 0], whose measurements are themselves doubtful. Over all, the order was right in 84% of the pairs whose measurements differ by over 30%."}, {"for": ["shear on (1 1 1) along [-1 -1 2]", "shear on (1 1 1) along [1 -1 0]", "shear on (1 1 1) along [1 1 -2]"], "about": "The ideal strength is the first peak of the true stress against the engineering strain, along a path that keeps the cell's periodicity and the symmetry that the load leaves. It is an upper bound for a crystal with no defects, and real ones usually fail far below it. Each functional followed its own path in VASP 6.6.1 (a patched build), but any value of HSE06's is an estimate from a single point. On the cases calculated so far, the main method missed its check against published measurements, most of them taken from abstracts or at second hand: a crystal's lowest limit in shear differed from the stress at an indenter's first pop-in by 38% (1.9 GPa) at the median of 22 crystals, and was the higher in 12, and the order was right in 83% of the pairs whose measurements differ by over 30%."}], "members": [{"member": "tension along [1 0 0]", "note": "In r²SCAN the path becomes unstable at about 28.3% strain and 28.8 GPa, which is 78% of its highest stress, by a soft phonon at q = (0, 1, 0). Beyond that the crystal would leave this path. It may fail there, or turn into a less symmetric form that carries more, which wasn't followed.", "r2SCAN": 36.7, "PBEsol": 35.3, "RPBE": 32.1, "HSE06": 37.4}, {"member": "tension along [1 1 0]", "r2SCAN": 15.5, "PBEsol": 15.8, "RPBE": 14.1, "HSE06": 16.2}, {"member": "tension along [1 1 1]", "r2SCAN": 12.7, "PBEsol": 14.0, "RPBE": 10.8, "HSE06": 13.2}, {"member": "shear on (1 1 1) along [-1 -1 2]", "r2SCAN": 14.3, "PBEsol": 14.3, "RPBE": 12.7, "HSE06": 14.6}, {"member": "shear on (1 1 1) along [1 -1 0]", "r2SCAN": 10.5, "PBEsol": 9.55, "RPBE": 9.64, "HSE06": 10.6}, {"member": "shear on (1 1 1) along [1 1 -2]", "note": "The peak is far out, so a distortion that the path forbids may well set in much earlier.", "r2SCAN": 9.63, "PBEsol": 8.78, "RPBE": 8.83, "HSE06": 9.75}], "agreement": {"margin": 0.2, "all methods": {"on_each_member's_sign": {"agree": 6, "disagree": 0}, "on_each_pair's_order": {"agree": 15, "disagree": 0}}, "PBEsol against r2SCAN": {"on_each_member's_sign": {"agree": 6, "disagree": 0}, "on_each_pair's_order": {"agree": 15, "disagree": 0}, "mean_difference": -0.267, "mean_absolute_difference_as_percent_of_the_mean_size": 4.8, "mean_absolute_difference_in_changes_between_members_as_percent_of_their_mean_size": 11.9}, "RPBE against r2SCAN": {"on_each_member's_sign": {"agree": 6, "disagree": 0}, "on_each_pair's_order": {"agree": 15, "disagree": 0}, "mean_difference": -1.86, "mean_absolute_difference_as_percent_of_the_mean_size": 11.2, "mean_absolute_difference_in_changes_between_members_as_percent_of_their_mean_size": 14.7}, "HSE06 against r2SCAN": {"on_each_member's_sign": {"agree": 6, "disagree": 0}, "on_each_pair's_order": {"agree": 15, "disagree": 0}, "mean_difference": 0.403, "mean_absolute_difference_as_percent_of_the_mean_size": 2.4, "mean_absolute_difference_in_changes_between_members_as_percent_of_their_mean_size": 3.3}}}, {"quantity": "the strain at the peak, in per cent", "methods_and_checks": [{"for": ["tension along [1 0 0]", "tension along [1 1 0]", "tension along [1 1 1]"], "about": "The ideal strength is the first peak of the true stress against the engineering strain, along a path that keeps the cell's periodicity and the symmetry that the load leaves. It is an upper bound for a crystal with no defects, and real ones usually fail far below it. Each functional followed its own path in VASP 6.6.1 (a patched build), but any value of HSE06's is an estimate from a single point. On the cases calculated so far, the main method missed its check against published measurements, most of them taken from abstracts or at second hand: the limit in tension should be at least the strength of the best whiskers, nanowires and sheets, and was 2.4 times that at the median of 31 axes. But it was over 10% below in 5, mostly fcc metals along [1 1 0], whose measurements are themselves doubtful. Over all, the order was right in 84% of the pairs whose measurements differ by over 30%."}, {"for": ["shear on (1 1 1) along [-1 -1 2]", "shear on (1 1 1) along [1 -1 0]", "shear on (1 1 1) along [1 1 -2]"], "about": "The ideal strength is the first peak of the true stress against the engineering strain, along a path that keeps the cell's periodicity and the symmetry that the load leaves. It is an upper bound for a crystal with no defects, and real ones usually fail far below it. Each functional followed its own path in VASP 6.6.1 (a patched build), but any value of HSE06's is an estimate from a single point. On the cases calculated so far, the main method missed its check against published measurements, most of them taken from abstracts or at second hand: a crystal's lowest limit in shear differed from the stress at an indenter's first pop-in by 38% (1.9 GPa) at the median of 22 crystals, and was the higher in 12, and the order was right in 83% of the pairs whose measurements differ by over 30%."}], "members": [{"member": "tension along [1 0 0]", "note": "In r²SCAN the path becomes unstable at about 28.3% strain and 28.8 GPa, which is 78% of its highest stress, by a soft phonon at q = (0, 1, 0). Beyond that the crystal would leave this path. It may fail there, or turn into a less symmetric form that carries more, which wasn't followed.", "r2SCAN": 50.0, "PBEsol": 47.5, "RPBE": 50.0}, {"member": "tension along [1 1 0]", "r2SCAN": 25.0, "PBEsol": 27.5, "RPBE": 25.0}, {"member": "tension along [1 1 1]", "r2SCAN": 12.5, "PBEsol": 15.0, "RPBE": 12.5}, {"member": "shear on (1 1 1) along [-1 -1 2]", "r2SCAN": 29.8, "PBEsol": 31.5, "RPBE": 28.0}, {"member": "shear on (1 1 1) along [1 -1 0]", "r2SCAN": 36.8, "PBEsol": 38.5, "RPBE": 35.0}, {"member": "shear on (1 1 1) along [1 1 -2]", "note": "The peak is far out, so a distortion that the path forbids may well set in much earlier.", "r2SCAN": 43.8, "PBEsol": 49.0, "RPBE": 43.8}], "agreement": {"margin": 2.0, "all methods": {"on_each_member's_sign": {"agree": 6, "disagree": 0}, "on_each_pair's_order": {"agree": 14, "disagree": 0, "too_close_to_tell": 1}}, "PBEsol against r2SCAN": {"on_each_member's_sign": {"agree": 6, "disagree": 0}, "on_each_pair's_order": {"agree": 14, "disagree": 0, "too_close_to_tell": 1}, "mean_difference": 1.85, "mean_absolute_difference_as_percent_of_the_mean_size": 8.1, "mean_absolute_difference_in_changes_between_members_as_percent_of_their_mean_size": 16.6}, "RPBE against r2SCAN": {"on_each_member's_sign": {"agree": 6, "disagree": 0}, "on_each_pair's_order": {"agree": 15, "disagree": 0}, "mean_difference": -0.6, "mean_absolute_difference_as_percent_of_the_mean_size": 1.8, "mean_absolute_difference_in_changes_between_members_as_percent_of_their_mean_size": 5.7}}}]}